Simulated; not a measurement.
{"what": "One Xe atom of 25 eV hits a monolayer of WSe₂, along the normal, as an ion from a plasma would", "aimed_at": "a point 0.1 Å from the highest W atom", "series": "Other records change one of the energy, the projectile, the angle, the aim and the surface.", "method": "Born–Oppenheimer dynamics on r²SCAN forces from plane-wave PAW DFT in VASP, at a cutoff of 400 eV, with the PAW files Se_GW, W_sv_GW and Xe_GW, the Γ point, Gaussian smearing of 0.08 eV and no dipole correction. Our script moved the atoms by velocity Verlet, with a varying time step. The slab was relaxed in r²SCAN, to forces of 0.03 eV/Å, and starts at rest, with no thermal or zero-point motion. The Xe arrives as a neutral atom with 25 eV far from the surface, and stands for an ion that has been neutralised on its way in. Atoms over 6.8 Å to the side of the first contact have a weak friction, which takes up what would have spread sideways, unless the projectile has touched them or they're off their sites. Spin-polarised states are tried as atoms come loose. They're also tried every 70 steps while a bond is broken. From 318 fs on, up to 32 more trials come every four steps while a recoil of B, C, N, O, S, Se, Mo or W that has been torn from its bonds has no moment, or has come back with a high spin (when a lower one is tried), and up to 20 of them every ten steps while a bond is broken and there's no spin. A torn recoil counts as loose. If a trial's state is lower, and the atom or group that gains the moment is loose, that gets the difference back as motion, having been pulled back by too high a state. Otherwise the difference is lost. Whatever comes clear of the slab is taken out of the cell, and its energy is corrected for the rest of its way by calculating it and the slab apart. The run ends 60 fs after the last atom had 1 eV or was on its way out, or at a limit of time or steps. It goes on for up to 510 fs after the hardest collision while a halogen, or a projectile heavier than He, is driven in and most of the energy is potential, since it may then rebound. If a bond has changed, or the slab has gained or lost an atom, it's then relaxed with its back held, which is a sudden quench.", "surface": "The sheet has the bulk crystal's lattice, and hangs free. For this impact it was repeated sideways, to 1.94 times the area. The cell is W₃₁Se₆₂, over 292 Å², and 3.3 Å thick.", "known_errors": "This is one trajectory, and no yield or mean. The first collision changes smoothly with the aim and the energy, but what leaves and what damage stays can change wholly with a shift of a few tenths of an Å, as a real surface's vibrations would bring. The surface is undamaged, where one under a plasma is soon disordered. The electrons stay in their ground state, so an ion's neutralisation energy and any heating of the electrons are left out. Along the part of its path that lies no more than 1 Å outside the slab, Lindhard and Scharff's formula puts the projectile's loss to them at 0.2 eV (under 1% of its energy), which is only a rough guide for so slow an atom, and ignores the slab's gap, which should lessen it. The usual cells' sizes and frictions were tested with the learned potential NEP89 and a ZBL repulsion, on 780 impacts of Ar at 25 to 75 eV on 13 surfaces, against cells of about 800 to 1,500 atoms, which for the amorphous ones were wider but no deeper. The projectile's fate was the same in 97%, and the energy that it kept differed by a mean 0.4% of the impact's. Where either cell lost an atom off its top, both lost as many in about 70%. The counts of broken bonds differed by 28% of their mean. The sheet has no substrate, which would stiffen it, and could catch or send back what passes through. This sort of impact hasn't been checked against measurements.", "depths": "Depths count down from the host's top, which is the highest atom of its own elements in the slab at rest, outside any loose molecule, and are negative above that. Bonds are judged by distance.", "first_atoms_near_the_line_of_flight_in_r²SCAN": [{"atom": "Se", "depth_Å": 0.0, "off_the_line_by_Å": 1.84, "bonded_to": "3 W", "its_shortest_bond_Å": 2.53, "Bader_charge_e": -0.57}, {"atom": "Se", "depth_Å": 0.0, "off_the_line_by_Å": 1.87, "bonded_to": "3 W", "its_shortest_bond_Å": 2.53, "Bader_charge_e": -0.57}, {"atom": "W", "depth_Å": 1.67, "off_the_line_by_Å": 0.1, "bonded_to": "6 Se", "its_shortest_bond_Å": 2.53, "Bader_charge_e": 1.13}, {"atom": "Se", "depth_Å": 3.33, "off_the_line_by_Å": 1.84, "bonded_to": "3 W", "its_shortest_bond_Å": 2.53, "Bader_charge_e": -0.57}], "outcome_in_r²SCAN": "The Xe is reflected, and keeps 3.95 eV (15.8% of its energy). Nothing else leaves within 360 fs. No bond is left broken or new.", "the_trajectory_in_r²SCAN": {"fs": 360, "steps": 78, "the_projectile's_greatest_depth_Å": -0.55, "its_closest_approaches_Å": {"Se": 2.31, "W": 2.38}, "what_came_clear": [{"what": "Xe", "through": "the top", "clear_after_fs": 282, "kinetic_energy_far_away_eV": 3.95, "degrees_from_the_normal": 5, "turned_by_degrees": 175, "cost_of_the_rest_of_its_way_when_taken_out_eV": 0.03}], "greatest_kinetic_energy_of_one_of_the_slab's_atoms_eV": {"Se": {"in_the_trajectory": 2.59, "from_a_head-on_collision_of_two_free_atoms": 23.45}, "W": {"in_the_trajectory": 1.54, "from_a_head-on_collision_of_two_free_atoms": 24.3}}, "where_the_energy_is_at_the_end_eV": {"the_motion_of_all_that_left": 3.95, "the_motion_of_all_that_stayed": 6.38, "potential_energy": 13.31, "taken_up_by_friction": 1.39, "lost_by_the_total's_error": -0.02}, "some_steps": {"columns": ["fs", "the projectile's depth, Å", "its kinetic energy, eV", "its nearest atom, Å", "the slab's kinetic energy, eV", "the potential energy, eV"], "rows": [[1.3, -3.82, 25.03, "Se 4.24", 0.0, -0.03], [11.6, -3.2, 24.94, "Se 3.69", 0.0, 0.06], [22.3, -2.55, 24.19, "Se 3.15", 0.01, 0.81], [33.5, -1.9, 20.98, "Se 2.67", 0.11, 3.92], [46.2, -1.27, 12.22, "Se 2.35", 1.32, 11.49], [52.7, -1.02, 7.26, "Se 2.31", 3.03, 14.75], [77.9, -0.57, 0.25, "W 2.38", 7.34, 17.42], [119.1, -0.79, 0.81, "W 2.92", 6.57, 17.61], [161.1, -1.32, 1.6, "Se 2.95", 4.48, 18.89], [196.7, -1.98, 3.29, "Se 3.18", 10.74, 10.74], [250.8, -3.25, 3.98, "Se 4.18", 11.09, 9.48], [276.9, -3.89, 3.98, "Se 4.54", 11.12, 9.3], [318.3, null, null, null, 8.2, 11.9], [360.3, null, null, null, 6.38, 13.31]]}}, "the_hardest_collision": {"about": "The step with the greatest force on the projectile, before anything had left. Its potential energy counts from the slab at rest and the projectile far away, and is a single point in each method on r²SCAN's structures.", "fs": 52.7, "depth_Å": -1.02, "nearest_atom": "Se", "distance_Å": 2.31, "r²SCAN_force_eV_per_Å": 21.0, "the_projectile's_kinetic_energy_eV": 7.26, "potential_energy_eV": {"r²SCAN": 14.75, "r²SCAN+rVV10": 14.46, "PBEsol": 13.3, "RPBE": 15.06}, "the_methods'_spread": "1.76 eV, which is 7% of the impact's energy", "potential_energy_in_tests_eV": {"r²SCAN with a cutoff of 600 eV": 14.75}}, "starting_structure": {"about": "36 atoms at and beneath the first contact, relaxed in r²SCAN. All places are in Cartesian Å, with x and y from the aim, and z from the host's top. The line of flight crosses x = y = 0 at z = -1.67.", "cell": [[11.55, -14.289, 0.0], [6.6, 17.147, 0.0], [0.0, 0.0, 17.3]], "r²SCAN_gap_on_these_k-points_eV": 2.23, "atoms": ["Se 1.56 -0.99 0.00", "Se -0.09 1.87 0.00", "Se -1.74 -0.99 0.00", "Se 3.21 1.87 0.00", "Se -0.09 -3.84 0.00", "Se -3.39 1.87 0.00", "Se 4.86 -0.99 0.00", "Se 1.56 4.73 0.00", "Se 3.21 -3.84 0.00", "Se -1.74 4.73 0.00", "Se -3.39 -3.84 0.00", "Se -5.04 -0.99 0.00", "W -0.09 -0.03 -1.67", "W 3.21 -0.03 -1.67", "W 1.56 2.82 -1.67", "W 1.56 -2.89 -1.67", "W -1.74 2.82 -1.67", "W -1.74 -2.89 -1.67", "W -3.39 -0.03 -1.67", "W 4.86 2.82 -1.67", "W 4.86 -2.89 -1.67", "W -0.09 5.68 -1.67", "W -0.09 -5.75 -1.67", "W -5.04 2.82 -1.67", "W -5.04 -2.89 -1.67", "Se 1.56 -0.99 -3.33", "Se -0.09 1.87 -3.33", "Se -1.74 -0.99 -3.33", "Se 3.21 1.87 -3.33", "Se -0.09 -3.84 -3.33", "Se -3.39 1.87 -3.33", "Se 4.86 -0.99 -3.33", "Se 1.56 4.73 -3.33", "Se 3.21 -3.84 -3.33", "Se -1.74 4.73 -3.33", "Se -3.39 -3.84 -3.33"]}, "run_times": ["r²SCAN relaxation in VASP (93 atoms): 1,131 s on 32 vCPUs (AMD EPYC).", "single points of a free atom or molecule in VASP, in several spin states (r²SCAN), 2 runs (1 atoms): 43 to 139 s each on 16 vCPUs (AMD EPYC).", "a leg of a r²SCAN trajectory in VASP, 2 runs (94 atoms): 980 to 7,289 s each on 32 vCPUs (AMD EPYC, Intel Xeon).", "single points in VASP (r²SCAN, r²SCAN+rVV10, PBEsol, RPBE), 2 runs (93 to 94 atoms): 369 to 724 s each on 32 vCPUs (Intel Xeon).", "single points of a free atom or molecule in VASP, in several spin states (r²SCAN, r²SCAN+rVV10, PBEsol, RPBE) (1 atoms): 111 s on 16 vCPUs (AMD EPYC).", "r²SCAN relaxation in VASP, after an impact (93 atoms): 1,601 s on 32 vCPUs (AMD EPYC).", "r²SCAN single point in VASP, with Bader's charges by critic2 (93 atoms): 375 s on 32 vCPUs (Intel Xeon).", "single point in VASP (r²SCAN), 2 runs (93 to 94 atoms): 496 to 583 s each on 32 vCPUs (AMD EPYC)."]}